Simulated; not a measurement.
{"formula": "Fr5IrO6", "space_group": "C2/m", "property": "magnetic ground state among collinear orders", "method": {"name": "r²SCAN", "program": "The DFT code, and the DFT code for spin–orbit coupling, in r²SCAN's locally collinear form", "known_error": "On oxides and halides that come out as metals without a U in our tests, it told rightly whether a magnet has a net moment or is an antiferromagnet in 25 of 44, and gave moments to 32 of 38 that have no magnetic order."}, "notes": ["The moments are spins alone, and a site's is that within a sphere whose radius is about 0.4 of its atom's shortest bond. That holds only a third to three quarters of a 4d or 5d ion's spin.", "A label such as O1 counts that element's sites, in the structure's order.", "The values with spin–orbit coupling rest on a further run, with no atom moved and the spins started along c. All the others leave it out.", "The polarisation is averaged over about 0.1 eV.", "Nearly all the compounds of Fr from which the hull is built are copies of like elements' compounds, so a missing competing phase is likelier than usual.", "Without a U, r²SCAN can turn an insulating oxide or halide with moments into a metal.", "The magnetic orders were compared without spin–orbit coupling, which is strong on Ir, and can change which is lowest.", "r²SCAN can give a metal moments that are too large, or that the real one lacks, and can choose the wrong order."], "caution": "Some of these results are doubtful; see the notes after them.", "values": {"magnetic_order": "ferromagnetic", "kind_of_order_is_decided_in_this_method": false, "net_moment_μB_per_formula_unit": 2.0, "magnetisation_T": 0.083, "site_moments_μB": {"Ir": 0.76, "O1": 0.16, "O2": 0.11}, "spin_polarisation_at_fermi_level_percent": 100, "whole_band_gap_of_the_insulating_spin_eV": 1.12, "with_spin_orbit": {"sizes_of_spin_moments_μB": {"Ir": 0.67, "O": {"from": 0.1, "to": 0.15}}, "net_spin_moment_μB_per_formula_unit": 1.78}, "without_it_on_the_same_k_points": {"sizes_of_spin_moments_μB": {"Ir": 0.77, "O": {"from": 0.11, "to": 0.16}}, "net_spin_moment_μB_per_formula_unit": 2.0}, "list_of_orders": [{"order": "parallel spins", "energy_meV_per_magnetic_atom": 0}, {"order": "spins opposed in all of the Ir–Ir pairs at 6.85 Å, all at 7.11 Å and half at 7.13 Å", "energy_meV_per_magnetic_atom": 3.3}, {"order": "spins opposed in none of the Ir–Ir pairs at 6.85 Å, none at 7.11 Å and all at 7.13 Å", "energy_meV_per_magnetic_atom": 3.8}, {"order": "spins opposed in all of the Ir–Ir pairs at 6.85 Å, none at 7.11 Å and none at 7.13 Å", "energy_meV_per_magnetic_atom": 7.8}]}, "structure": {"cell": {"a": 7.112, "b": 12.357, "c": 6.851, "beta": 110.61}, "sites": [["Fr", "2a", 0, 0, 0], ["Fr", "4g", 0, 0.3394, 0], ["Fr", "4h", 0, 0.1686, 0.5], ["Ir", "2d", 0, 0.5, 0.5], ["O", "4i", 0.3371, 0, 0.6789], ["O", "8j", 0.1693, 0.3909, 0.6725]], "relaxed_in": "r²SCAN", "starting_structure": "a guess, made by putting other elements into another crystal's structure, with its cell estimated from like compounds, by learned potentials and a fit to DFT's volumes"}, "ground_state": {"method": "r²SCAN", "program": "The DFT code, and the DFT code for spin–orbit coupling, in r²SCAN's locally collinear form", "energy_above_hull_meV_per_atom": 14}, "notes_on_the_results": {"notes": ["By their coarse meshes of k-points, the list's energies can be several meV off.", "The magnetic order is undecided, since the lowest states are too close to rank with confidence. The values are for one of them.", "This is the lowest state found from eight collinear starts. The list's distances and energies, per Ir, are from rougher runs with fewer k-points, on the structure relaxed from parallel spins. The list leaves out further states, from +11.9 up.", "It is a half-metal, with its gap in the minority spin.", "Spin–orbit coupling takes the ground state's density of states at the Fermi level from 0.44 to 0.32 per eV per atom. The states vary steeply with energy near the Fermi level, so their average can be far from the density at that level itself.", "The spins' common axis was held where it started, and another may be lower in energy.", "With spin–orbit coupling, Ir's spin density can point many ways within each atom, and r²SCAN has no unique form for that. The run with it takes the locally collinear form, which follows the spin's direction at each point. The gap and Ir's spin can depend strongly on that choice, and on the code. The projected form, which is the DFT code's default and takes only the spin along one axis, tends to give narrower gaps, and the multicollinear form wider ones. None is known to be the most accurate.", "The integral of the spin density's size, whatever its direction, is 1.98 μB per formula unit with the coupling and 2.10 without it."]}}